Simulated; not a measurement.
{"material": "Fm-3m NdTe(100) on P-43m Cu₃VS₄(110)", "family": "metals on semiconductors and insulators", "design": {"substrate": "Cu3VS4", "film": "NdTe", "fit": 1}, "method": "One abrupt interface between two stoichiometric slabs in vacuum, at 0 K, with the film strained to the substrate. Indices are on the axes of each space group's standard setting. Each crystal was relaxed beforehand in r²SCAN+rVV10 in VASP. The learned potential PET-MAD ranked its faces and endings, and with D3 chose the arrangement, and but for magnetic metals and some other magnets set the film's thinning and inner displacements and each slab's far face, which DFT holds as they are. r²SCAN+rVV10 in our DFT code (PAW, 480 eV, dipole correction) relaxed up to 6 Å on each side of the interface, and the same atoms of each slab alone, for up to three pairs of endings. The values are those of the pair with the highest work of separation less the cost of its two cuts, which is the potential's less what the bare slabs gain in DFT. Band edges are those of the unstrained bulk crystals in HSE06, plus any spin–orbit shift from r²SCAN in VASP, lined up by the atoms' potentials in each slab's middle, and followed to the interface along any field there.", "check_against_measurements": {"summary": "The barriers were compared with published measurements on 249 pairs, whatever face was measured and with a pair's two barriers related by its measured gap, and were 0.45 eV off for electrons and 0.53 for holes (root mean square), with the largest misses on wide gaps. Their differences between two substrates under one metal beat predicting none, though for electrons only narrowly without the gaps of over 5 eV, but those between two metals on one substrate didn't: they were 0.44 eV off against 0.38, though 70% of those measured at 0.2 eV or more had the right sign. The works were compared with those of 62 pairs, mostly from liquid drops on ceramics or glass and then raised by 28% (the median by which the solid metals' calculated surface energies exceed their liquids' measured surface tensions), and were 0.76 J/m² too high on average, most of all on nitrides, SiC and diamond, and their differences were worse than predicting none (1.04 against 0.54 J/m²). The dipole is unchecked. Where two metals' barriers were calculated to differ by 0.65 eV or more, the measured difference was typically a third of that, so a ranking of metals is the calculation's, and may not hold in real contacts. The 25 electron barriers that were calculated at 0.6 eV or less, with 1.5 eV or more for holes, were 0.5 eV too low on average. About a fifth of the library was added after this comparison: most of its magnets, ordered alloys and semimetals, every crystal of over 24 atoms, and those with Pr, Nd or a noble gas. Eleven electron barriers with those metals, seven of them Cr's, were then 0.77 eV off, or 0.43 without Cr on BN, which was 2.2 eV too low. Three more were stopped unfinished.", "properties": {"electron barrier": {"bar": "missed, with an error in a change of substrate of 0.63 eV, against a bar of 0.40 and 1.31 for predicting no change", "least_change_taken_as_resolved": "0.65 eV"}, "hole barrier": {"bar": "missed, with an error in a change of substrate of 0.80 eV, against a bar of 0.40 and 1.71 for predicting no change", "least_change_taken_as_resolved": "0.8 eV"}}, "failed": {"a barrier's change between two metals on one substrate": "an error of 0.44 eV, against a bar of 0.40 and 0.38 for predicting no change", "work of separation": "an error in a change of 1.04 J/m², against a bar of 0.45 and 0.54 for predicting no change"}}, "known_limit": "Against measurements of liquid metals on crystals with a gap, this method's works of separation did worse than predicting no change. They are those of ideal, clean faces, and can be many times the measured ones, above all on diamond, SiC and nitrides.", "warnings": ["The 4f electrons of Nd are held in the core, as for a trivalent atom, by pslibrary's PAW files with an added f projector that was set by agreement with VASP.", "Nothing tests how far the two crystals would react in time, or whether this interface could be grown. Other faces, endings or oxygen contents can give very different values."], "caution": "Some of these results are doubtful; see the notes after them.", "substrate": {"formula": "Cu3VS4", "space_group": "P-43m", "lattice_lengths_A": [5.342, 5.342, 5.342], "face": "(110)", "cells_in_the_ending": 1, "outer_planes_before_relaxing": "CuS, CuVS₂ at 1.9 Å (the cut goes through a plane of Cu₂S₂, and leaves it partly filled, with CuS)", "on_the_relaxed_bare_face": "each element's outermost atom lies at a depth of 0.0 Å for S, 0.3 Å for Cu and 1.8 Å for V", "hse06_gap_eV": 2.0, "r2scan_rvv10_gap_without_spin_orbit_coupling_eV": 1.19, "spin_orbit_coupling_included": true, "bare_ionisation_energy_eV": 5.3, "bare_electron_affinity_eV": 3.3}, "film": {"formula": "NdTe", "space_group": "Fm-3m", "lattice_lengths_A": [6.339, 6.339, 6.339], "face": "(100)", "cells_in_the_ending": 1, "outer_planes_before_relaxing": "NdTe, NdTe at 3.2 Å", "on_the_relaxed_bare_face": "each element's outermost atom lies at a depth of 0.0 Å for Te and 0.5 Å for Nd", "note": "The lattice lengths are the unstrained crystal's, and the bare levels the strained film's.", "bare_work_function_eV": 3.08}, "fit": "6 cells of NdTe(100) on 3 of Cu₃VS₄(110), with [011] along [1-11], in 121.1 Å² and 192 atoms; the film is strained by +3.2% and −2.7% in the plane and +0.1% along its normal", "values": {"electron_barrier_eV": 0.53, "hole_barrier_eV": 1.47, "work_of_separation_J_per_m2": 1.05, "shortest_distance_across_A": 2.53, "interface_dipole_eV": -0.75}, "standard_errors": {}, "definitions": {"electron_barrier_eV": "The substrate's conduction edge less the Fermi level.", "hole_barrier_eV": "The Fermi level less the substrate's valence edge.", "work_of_separation_J_per_m2": "The energy to part the interface into two relaxed slabs, with the film still strained.", "shortest_distance_across_A": "The shortest distance between an atom of the substrate and one of the film.", "interface_dipole_eV": "How far joining raises the film's levels against the substrate's, from where a common vacuum level puts them."}, "search": ["the learned potential PET-MAD, with D3's dispersion, relaxed 32 placings, and has a work of separation of 1.25 J/m² for this one", "Cu₃VS₄ ends, before relaxing and in one cell of its face, in CuS, CuVS₂ at 1.9 Å (the cut goes through a plane of Cu₂S₂, and leaves it partly filled, with CuS)", "NdTe ends, before relaxing and in one cell of its face, in NdTe, NdTe at 3.2 Å", "the potential has no spin, and was given La in place of Nd"], "other_endings": [], "bonding": "shortest distance across 2.53 Å (Te–Cu, the film's atom first); contacts within 1.17 times their covalent radii and 0.7 Å of both atoms' shortest: Te–Cu 2.5 per nm² at 2.53–2.90 Å, Nd–S 7.4 per nm² at 2.74–2.97 Å, Nd–Cu 4.1 per nm² at 2.99–3.18 Å, Nd–V 1.7 per nm² at 3.34–3.48 Å", "structure": {"cell_A": [[5.342, 7.555, 0.0], [-10.684, 7.555, 0.0], [0.0, 0.0, 48.0]], "symbols": "Cu S Cu V S S S Cu Cu S Cu V S S S Cu Cu S Cu V S S S Cu Cu S Cu V S S S Cu Cu S Cu V S S S Cu Cu S Cu V S S S Cu Cu S Cu V S S S Cu Cu S Cu V S S S Cu Cu S Cu V S S S Cu Cu S Cu V S S S Cu Cu S Cu V S S S Cu Cu S Cu V S S S Cu Cu S Cu V S S S Cu Cu S Cu V S S S Cu Cu S Cu V S S S Cu Cu S Cu V S S S Cu Cu S Cu V S S S Cu Cu S Cu V S S S Cu Nd Te Nd Te Nd Te Nd Te Nd Te Nd Te Nd Te Nd Te Nd Te Nd Te Nd Te Nd Te Nd Te Nd Te Nd Te Nd Te Nd Te Nd Te Nd Te Nd Te Nd Te Nd Te Nd Te Nd Te", "substrate_atoms": 144, "positions_from_the_learned_potential_A": [[-2.44, 9.54, 6.98], [-1.39, 7.68, 6.61], [-5.34, 7.58, 8.43], [-2.67, 7.54, 8.42], [-3.98, 9.42, 8.51], [-3.92, 13.35, 8.39], [-1.4, 7.52, 10.23], [-2.71, 13.21, 10.31], [-2.65, 9.42, 10.35], [-1.4, 11.33, 10.43], [-5.34, 11.33, 12.23], [-2.67, 11.33, 12.23], [-3.95, 13.13, 12.23], [-3.95, 9.53, 12.23], [-1.4, 11.33, 14.03], [-2.67, 9.44, 14.12], [-8.01, 5.67, 14.12], [-1.4, 7.55, 14.2], [-5.34, 7.55, 16.01], [-2.67, 7.55, 16.01], [-3.95, 9.36, 16.01], [-3.95, 13.31, 16.01], [-1.4, 7.55, 17.81], [-8.01, 5.67, 17.9], [-2.67, 9.44, 17.9], [-1.4, 11.33, 17.98], [-5.34, 11.33, 19.78], [-2.67, 11.33, 19.78], [-3.95, 13.13, 19.78], [-3.95, 9.53, 19.78], [-1.4, 11.33, 21.59], [-2.67, 9.44, 21.67], [-8.01, 5.67, 21.67], [-1.4, 7.55, 21.76], [-5.33, 7.53, 23.54], [-2.67, 7.54, 23.55], [-3.95, 9.34, 23.53], [-3.91, 13.31, 23.61], [-1.39, 7.56, 25.38], [-7.92, 5.69, 25.46], [-2.65, 9.46, 25.38], [-1.36, 11.32, 25.47], [-5.25, 11.55, 27.06], [-2.64, 11.26, 27.24], [-3.72, 13.27, 27.52], [-4.1, 9.57, 27.15], [-1.35, 10.81, 29.01], [-7.49, 5.39, 29.12], [-7.78, 9.54, 6.98], [-6.73, 7.68, 6.61], [-0.0, 0.02, 8.43], [-8.02, 7.54, 8.42], [-9.32, 9.42, 8.51], [1.43, 5.79, 8.39], [-6.74, 7.52, 10.23], [2.63, 5.66, 10.31], [-7.99, 9.42, 10.35], [-6.74, 11.33, 10.43], [0.0, 3.78, 12.23], [2.67, 3.78, 12.23], [1.4, 5.58, 12.23], [1.4, 1.98, 12.23], [-6.74, 11.33, 14.03], [-8.01, 9.44, 14.12], [2.67, 5.67, 14.12], [-6.74, 7.55, 14.2], [0.0, 0.0, 16.01], [-8.01, 7.55, 16.01], [-9.29, 9.36, 16.01], [1.4, 5.75, 16.01], [-6.74, 7.55, 17.81], [2.67, 5.67, 17.9], [-8.01, 9.44, 17.9], [-6.74, 11.33, 17.98], [0.0, 3.78, 19.78], [2.67, 3.78, 19.78], [1.4, 5.58, 19.78], [1.4, 1.98, 19.78], [-6.74, 11.33, 21.59], [-8.01, 9.44, 21.67], [2.67, 5.67, 21.67], [-6.74, 7.55, 21.76], [-10.67, 7.55, 23.56], [-7.99, 7.57, 23.58], [-9.27, 9.36, 23.61], [1.37, 5.76, 23.54], [-6.68, 7.58, 25.38], [2.62, 5.69, 25.42], [-8.0, 9.44, 25.54], [-6.78, 11.38, 25.43], [0.1, 3.64, 27.19], [2.73, 3.86, 27.28], [1.31, 5.62, 27.31], [-9.03, 9.54, 27.61], [-6.5, 11.69, 28.96], [2.47, 5.67, 29.16], [-2.44, 1.99, 6.98], [3.96, 7.68, 6.61], [-0.0, 7.58, 8.43], [2.67, 7.54, 8.42], [1.36, 9.42, 8.51], [-3.92, 5.79, 8.39], [3.94, 7.52, 10.23], [-2.71, 5.66, 10.31], [2.69, 9.42, 10.35], [-1.4, 3.78, 10.43], [0.0, 11.33, 12.23], [-2.67, 3.78, 12.23], [-3.95, 5.58, 12.23], [1.4, 9.53, 12.23], [-1.4, 3.78, 14.03], [2.67, 9.44, 14.12], [-2.67, 5.67, 14.12], [3.95, 7.55, 14.2], [0.0, 7.55, 16.01], [2.67, 7.55, 16.01], [1.4, 9.36, 16.01], [-3.95, 5.75, 16.01], [3.95, 7.55, 17.81], [-2.67, 5.67, 17.9], [2.67, 9.44, 17.9], [-1.4, 3.78, 17.98], [0.0, 11.33, 19.78], [-2.67, 3.78, 19.78], [-3.95, 5.58, 19.78], [1.4, 9.53, 19.78], [-1.4, 3.78, 21.59], [2.67, 9.44, 21.67], [-2.67, 5.67, 21.67], [3.95, 7.55, 21.76], [-0.0, 7.57, 23.56], [2.67, 7.55, 23.54], [1.39, 9.36, 23.56], [-3.93, 5.73, 23.58], [3.95, 7.54, 25.35], [-2.65, 5.66, 25.47], [-2.64, 1.87, 25.42], [-1.37, 3.76, 25.46], [0.08, 11.26, 27.22], [-2.61, 3.73, 27.25], [-3.9, 5.59, 27.46], [1.48, 9.43, 27.38], [-1.28, 3.61, 29.01], [-2.63, 5.42, 29.31], [-7.1, 6.9, 40.95], [-4.87, 13.82, 41.39], [-4.87, 13.82, 38.02], [-7.09, 6.89, 37.86], [-7.09, 6.9, 34.7], [-4.85, 13.8, 34.65], [-4.9, 13.66, 30.26], [-7.01, 6.97, 31.02], [-3.54, 4.38, 40.95], [-1.31, 11.3, 41.39], [-1.31, 11.3, 38.02], [-3.53, 4.38, 37.86], [-3.53, 4.39, 34.74], [-1.31, 11.31, 34.85], [-1.31, 11.37, 31.72], [-3.6, 4.47, 31.55], [0.02, 1.86, 40.95], [2.25, 8.78, 41.39], [2.26, 8.78, 38.02], [0.03, 1.86, 37.86], [0.02, 1.82, 34.71], [2.25, 8.79, 34.71], [2.28, 9.15, 30.09], [-0.02, 1.62, 31.46], [-4.43, 10.67, 40.95], [-7.54, 10.04, 41.39], [-7.54, 10.04, 38.02], [-4.42, 10.67, 37.86], [-4.44, 10.65, 34.72], [-7.56, 10.04, 34.45], [-7.65, 10.15, 30.95], [-4.42, 10.59, 31.49], [-0.87, 8.15, 40.95], [-3.98, 7.52, 41.39], [-3.98, 7.52, 38.02], [-0.86, 8.15, 37.86], [-0.87, 8.15, 34.73], [-3.98, 7.52, 34.68], [-3.1, 8.36, 29.39], [-0.63, 8.25, 31.49], [2.7, 5.64, 40.95], [-0.42, 5.01, 41.39], [-0.42, 5.01, 38.02], [2.7, 5.64, 37.86], [2.71, 5.64, 34.76], [-0.4, 4.99, 34.61], [-0.42, 5.06, 31.27], [2.73, 6.03, 31.57]], "relaxed_positions_A": [[-2.44, 9.54, 6.98], [-1.39, 7.68, 6.61], [-5.34, 7.58, 8.43], [-2.67, 7.54, 8.42], [-3.98, 9.42, 8.51], [-3.92, 13.35, 8.39], [-1.4, 7.52, 10.23], [-2.71, 13.21, 10.31], [-2.65, 9.42, 10.35], [-1.4, 11.33, 10.43], [-5.34, 11.33, 12.23], [-2.67, 11.33, 12.23], [-3.95, 13.13, 12.23], [-3.95, 9.53, 12.23], [-1.4, 11.33, 14.03], [-2.67, 9.44, 14.12], [-8.01, 5.67, 14.12], [-1.4, 7.55, 14.2], [-5.34, 7.55, 16.01], [-2.67, 7.55, 16.01], [-3.95, 9.36, 16.01], [-3.95, 13.31, 16.01], [-1.4, 7.55, 17.81], [-8.01, 5.67, 17.9], [-2.67, 9.44, 17.9], [-1.4, 11.33, 17.98], [-5.34, 11.33, 19.78], [-2.67, 11.33, 19.78], [-3.95, 13.13, 19.78], [-3.95, 9.53, 19.78], [-1.4, 11.33, 21.59], [-2.67, 9.44, 21.67], [-8.01, 5.67, 21.67], [-1.4, 7.55, 21.76], [-5.33, 7.54, 23.54], [-2.66, 7.54, 23.55], [-3.94, 9.34, 23.53], [-3.9, 13.32, 23.59], [-1.37, 7.55, 25.35], [-7.86, 5.68, 25.42], [-2.64, 9.43, 25.37], [-1.32, 11.29, 25.45], [-5.23, 11.47, 27.08], [-2.62, 11.29, 27.23], [-3.72, 13.2, 27.37], [-4.06, 9.52, 27.14], [-1.39, 11.05, 29.05], [-7.89, 5.45, 29.27], [-7.78, 9.54, 6.98], [-6.73, 7.68, 6.61], [0.0, 0.02, 8.43], [-8.02, 7.54, 8.42], [-9.32, 9.42, 8.51], [1.43, 5.79, 8.39], [-6.74, 7.52, 10.23], [2.63, 5.66, 10.31], [-7.99, 9.42, 10.35], [-6.74, 11.33, 10.43], [0.0, 3.78, 12.23], [2.67, 3.78, 12.23], [1.4, 5.58, 12.23], [1.4, 1.98, 12.23], [-6.74, 11.33, 14.03], [-8.01, 9.44, 14.12], [2.67, 5.67, 14.12], [-6.74, 7.55, 14.2], [0.0, 0.0, 16.01], [-8.01, 7.55, 16.01], [-9.29, 9.36, 16.01], [1.4, 5.75, 16.01], [-6.74, 7.55, 17.81], [2.67, 5.67, 17.9], [-8.01, 9.44, 17.9], [-6.74, 11.33, 17.98], [0.0, 3.78, 19.78], [2.67, 3.78, 19.78], [1.4, 5.58, 19.78], [1.4, 1.98, 19.78], [-6.74, 11.33, 21.59], [-8.01, 9.44, 21.67], [2.67, 5.67, 21.67], [-6.74, 7.55, 21.76], [-10.66, 7.56, 23.55], [-7.99, 7.58, 23.59], [-9.26, 9.37, 23.63], [1.38, 5.77, 23.54], [-6.68, 7.59, 25.37], [2.64, 5.69, 25.41], [-8.02, 9.44, 25.6], [-6.78, 11.36, 25.45], [0.14, 3.79, 27.35], [2.8, 3.97, 27.38], [1.46, 5.74, 27.37], [-9.0, 9.64, 27.77], [-6.42, 12.06, 28.95], [2.96, 6.36, 28.97], [-2.44, 1.99, 6.98], [3.96, 7.68, 6.61], [0.0, 7.58, 8.43], [2.67, 7.54, 8.42], [1.36, 9.42, 8.51], [-3.92, 5.79, 8.39], [3.94, 7.52, 10.23], [-2.71, 5.66, 10.31], [2.69, 9.42, 10.35], [-1.4, 3.78, 10.43], [0.0, 11.33, 12.23], [-2.67, 3.78, 12.23], [-3.95, 5.58, 12.23], [1.4, 9.53, 12.23], [-1.4, 3.78, 14.03], [2.67, 9.44, 14.12], [-2.67, 5.67, 14.12], [3.95, 7.55, 14.2], [0.0, 7.55, 16.01], [2.67, 7.55, 16.01], [1.4, 9.36, 16.01], [-3.95, 5.75, 16.01], [3.95, 7.55, 17.81], [-2.67, 5.67, 17.9], [2.67, 9.44, 17.9], [-1.4, 3.78, 17.98], [0.0, 11.33, 19.78], [-2.67, 3.78, 19.78], [-3.95, 5.58, 19.78], [1.4, 9.53, 19.78], [-1.4, 3.78, 21.59], [2.67, 9.44, 21.67], [-2.67, 5.67, 21.67], [3.95, 7.55, 21.76], [0.01, 7.58, 23.55], [2.68, 7.56, 23.55], [1.42, 9.37, 23.57], [-3.93, 5.73, 23.57], [3.98, 7.53, 25.34], [-2.61, 5.64, 25.43], [-2.61, 1.86, 25.44], [-1.3, 3.74, 25.53], [0.08, 11.28, 27.26], [-2.63, 3.74, 27.28], [-3.88, 5.58, 27.36], [1.47, 9.45, 27.37], [-1.35, 3.93, 29.05], [-2.76, 5.7, 29.27], [-7.27, 6.83, 40.86], [-5.05, 13.75, 41.3], [-5.04, 13.75, 37.94], [-7.27, 6.83, 37.78], [-7.25, 6.83, 34.61], [-5.03, 13.71, 34.54], [-5.41, 13.67, 31.04], [-7.49, 6.93, 31.27], [-3.71, 4.31, 40.86], [-1.48, 11.24, 41.3], [-1.48, 11.24, 37.94], [-3.7, 4.31, 37.78], [-3.73, 4.31, 34.66], [-1.5, 11.25, 34.84], [-1.53, 11.34, 31.78], [-3.86, 4.39, 31.57], [-0.15, 1.79, 40.86], [2.08, 8.72, 41.3], [2.08, 8.72, 37.94], [-0.14, 1.79, 37.78], [-0.14, 1.74, 34.69], [2.1, 8.71, 34.69], [2.43, 9.15, 30.0], [-0.12, 1.78, 31.54], [-4.6, 10.61, 40.86], [-7.72, 9.98, 41.3], [-7.71, 9.98, 37.94], [-4.6, 10.61, 37.78], [-4.6, 10.54, 34.68], [-7.72, 9.95, 34.63], [-7.83, 10.11, 30.41], [-4.64, 10.42, 31.52], [-1.04, 8.09, 40.86], [-4.16, 7.46, 41.3], [-4.15, 7.46, 37.94], [-1.03, 8.09, 37.78], [-1.01, 8.12, 34.64], [-4.13, 7.44, 34.65], [-2.92, 8.68, 29.49], [-0.5, 8.28, 31.53], [2.52, 5.57, 40.86], [-0.59, 4.94, 41.3], [-0.59, 4.94, 37.94], [2.53, 5.57, 37.78], [2.54, 5.55, 34.7], [-0.6, 4.94, 34.73], [-0.83, 5.12, 31.53], [2.27, 5.46, 31.63]], "largest_force_eV_per_A": 0.047}, "notes_on_the_results": {"warnings": ["Cu₃VS₄'s bare levels, and so the dipole, are those of its partly filled plane, and may be far from a real surface's. So may the line-up, where the crystals hardly bond.", "The joined cell has rearranged, moving an atom of Nd in NdTe by 2.6 Å, and another search could end elsewhere.", "The crystals have begun to react or mix, and the values include that. These atoms have lost at least half of their shortest bonds to their own crystal, and are bonded to the other: 1 Nd of NdTe (from Te to S)."]}, "run_times": ["structure search with the learned potential PET-MAD and D3 (192 atoms): 279 s on 16 vCPUs (AMD EPYC).", "r²SCAN+rVV10 potentials and edges of a bulk crystal in our DFT code (8 atoms): 8 s on 16 vCPUs (AMD EPYC).", "HSE06 band edges of a bulk crystal in our DFT code (8 atoms): 13 s on 16 vCPUs (AMD EPYC).", "r²SCAN+rVV10 relaxation of a slab in our DFT code, 3 runs (48 to 192 atoms): 47 to 1,724 s each on 16 vCPUs (AMD EPYC, Intel Xeon).", "r²SCAN+rVV10 single point of a slab in our DFT code, 2 runs (144 to 192 atoms): 162 to 871 s each on 60 vCPUs (AMD EPYC, Intel Xeon).", "r²SCAN+rVV10 single point of a slab in our DFT code (48 atoms): 42 s on 16 vCPUs (AMD EPYC)."]}